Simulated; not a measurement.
{"material": "P2₁/c Ba₂TiO₄(001) on I-42m Zr₃GeO₈(101)", "family": "junctions of semiconductors and insulators", "design": {"substrate": "Zr3GeO8", "film": "Ba2TiO4", "fit": 1}, "method": "One abrupt interface between two stoichiometric slabs in vacuum, at 0 K, with the film strained to the substrate. Indices are on the axes of each space group's standard setting. Each crystal was relaxed beforehand in r²SCAN+rVV10 in VASP. The learned potential PET-MAD ranked its faces and endings, and with D3 chose the arrangement, and but for magnetic metals and some other magnets set the film's thinning and inner displacements and each slab's far face, which DFT holds as they are. r²SCAN+rVV10 in our DFT code (PAW, 480 eV, dipole correction) relaxed up to 6 Å on each side of the interface, and the same atoms of each slab alone, for up to three pairs of endings. The values are those of the pair with the highest work of separation less the cost of its two cuts, which is the potential's less what the bare slabs gain in DFT. Band edges are those of the unstrained bulk crystals in HSE06, plus any spin–orbit shift from r²SCAN in VASP, lined up by the atoms' potentials in each slab's middle, and followed to the interface along any field there.", "check_against_measurements": {"summary": "The valence offsets were compared with published measurements on 103 pairs, whatever face was measured, and the conduction offsets on 40, many of them derived from measured gaps. They were 0.91 and 0.93 eV off (root mean square). Half of the valence offsets were within 0.38 eV, but 19 missed by over 1 eV, and the worst by 3.9 eV. Sorted afterwards, those with a face that is said to be made neutral by a partly filled plane, or with a warning of a field, did no better than predicting no change, and those with a gap of over 6 eV were about 1.2 eV off. The work and the dipole are unchecked. About a fifth of the library was added after this comparison: most of its magnets, ordered alloys and semimetals, every crystal of over 24 atoms, and those with Pr, Nd or a noble gas.", "properties": {"valence offset": {"bar": "missed, with a mean error in a change of 0.92 eV, against a bar of 0.35 and 1.76 for predicting no change", "least_change_taken_as_resolved": "0.95 eV"}, "conduction offset": {"bar": "missed, with a mean error in a change of 0.70 eV, against a bar of 0.35 and 1.42 for predicting no change", "least_change_taken_as_resolved": "0.95 eV"}}}, "known_limit": "Our DFT code often warns that a k-mesh, which is shifted off Γ, lacks the crystal's symmetry. For 107 bulk crystals with that warning, the HSE06 gaps were within 0.1 eV of VASP's. Its effect on the slabs is untested.", "warnings": ["Only those faces of Ba₂TiO₄ that have small cells were tried, so it may have one of lower energy.", "Nothing tests how far the two crystals would react in time, or whether this interface could be grown. Other faces, endings or oxygen contents can give very different values."], "caution": "Some of these results are doubtful; see the notes after them.", "substrate": {"formula": "Zr3GeO8", "space_group": "I-42m", "lattice_lengths_A": [5.009, 5.009, 10.454], "face": "(101)", "cells_in_the_ending": 1, "outer_planes_before_relaxing": "ZrO, O₂ at 0.8 Å, Ge at 1.4 Å, O₂ at 2.0 Å", "on_the_relaxed_bare_face": "each element's outermost atom lies at a depth of 0.0 Å for O, 0.6 Å for Zr and 1.2 Å for Ge", "hse06_gap_eV": 5.72, "r2scan_rvv10_gap_without_spin_orbit_coupling_eV": 4.58, "spin_orbit_coupling_included": true, "bare_ionisation_energy_eV": 7.28, "bare_electron_affinity_eV": 1.57}, "film": {"formula": "Ba2TiO4", "space_group": "P2_1/c", "lattice_lengths_A": [6.095, 7.654, 11.82], "face": "(001)", "cells_in_the_ending": 1, "outer_planes_before_relaxing": "BaO, O at 0.6 Å, BaTiO₂ at 1.3 Å, BaTiO₂ at 2.9 Å", "on_the_relaxed_bare_face": "each element's outermost atom lies at a depth of 0.0 Å for Ba, 0.4 Å for O and 1.2 Å for Ti", "note": "The lattice lengths are the unstrained crystal's, and the bare levels the strained film's.", "hse06_gap_eV": 5.76, "r2scan_rvv10_gap_without_spin_orbit_coupling_eV": 4.77, "spin_orbit_coupling_included": true, "bare_ionisation_energy_eV": 5.21, "bare_electron_affinity_eV": -0.56}, "fit": "2 cells of Ba₂TiO₄(001) on 3 of Zr₃GeO₈(101), with [1-10] along [1-3-1], in 87.1 Å² and 256 atoms; the film is strained by −1.8% and −4.9% in the plane and +3.4% along its normal", "values": {"valence_offset_eV": 0.2, "conduction_offset_eV": 0.25, "work_of_separation_J_per_m2": 1.54, "shortest_distance_across_A": 2.02, "interface_dipole_eV": -1.87, "alignment": "staggered (type II), with the lower conduction edge in Zr₃GeO₈ and the higher valence edge in Ba₂TiO₄"}, "standard_errors": {}, "definitions": {"valence_offset_eV": "The film's valence edge less the substrate's.", "conduction_offset_eV": "The film's conduction edge less the substrate's.", "work_of_separation_J_per_m2": "The energy to part the interface into two relaxed slabs, with the film still strained.", "shortest_distance_across_A": "The shortest distance between an atom of the substrate and one of the film.", "interface_dipole_eV": "How far joining raises the film's levels against the substrate's, from where a common vacuum level puts them."}, "search": ["the learned potential PET-MAD, with D3's dispersion, relaxed 96 placings of 3 pairs of endings, and has a work of separation of 1.62 J/m² for this one", "Zr₃GeO₈ ends, before relaxing and in one cell of its face, in ZrO, O₂ at 0.8 Å, Ge at 1.4 Å, O₂ at 2.0 Å", "Ba₂TiO₄ ends, before relaxing and in one cell of its face, in BaO, O at 0.6 Å, BaTiO₂ at 1.3 Å, BaTiO₂ at 2.9 Å"], "other_endings": ["in the same DFT with Zr₃GeO₈ ending in ZrO, O at 0.3 Å, ZrO at 1.2 Å, O₂ at 1.8 Å, which ranks 0.29 J/m² behind: valence offset +0.47 eV, conduction offset +0.52 eV, dipole −1.77 eV and work of separation 1.26 J/m², with a bare ionisation energy of 7.44 eV for Zr₃GeO₈ and O–Zr nearest across (its joined cell's furthest atom, of O, moved 1.57 Å; less sure, for a rearranged joined cell)", "in the same DFT with Zr₃GeO₈ ending in O, ZrO at 0.6 Å, ZrO at 1.5 Å, O at 1.8 Å (the cut goes through a plane of O₂, and leaves it partly filled, with O), which ranks 0.31 J/m² behind: valence offset +1.21 eV, conduction offset +1.26 eV, dipole −1.30 eV and work of separation 1.41 J/m², with a bare ionisation energy of 7.73 eV for Zr₃GeO₈ and O–Zr nearest across (its joined cell's furthest atom, of O, moved 2.21 Å; less sure, for a rearranged joined cell and the start of a reaction or of mixing)"], "bonding": "shortest distance across 2.02 Å (O–Zr, the film's atom first); contacts within 1.17 times their covalent radii and 0.7 Å of both atoms' shortest: O–Zr 3.4 per nm² at 2.02–2.10 Å, Ti–O 1.1 per nm² at 2.53 Å, Ba–O 9.2 per nm² at 2.57–3.15 Å", "structure": {"cell_A": [[7.513, 5.796, 0.0], [-7.513, 5.796, 0.0], [0.0, 0.0, 53.76]], "symbols": "O Zr O O Zr O O Ge O O Zr O O Zr O O Zr O O Ge O O Zr O O Zr O O Zr O O Ge O O Zr O O Zr O O Zr O O Ge O O Zr O O Zr O O Zr O O Ge O O Zr O O Zr O O Zr O O Ge O O Zr O O Zr O O Zr O O Ge O O Zr O O Zr O O Zr O O Ge O O Zr O O Zr O O Zr O O Ge O O Zr O O Zr O O Zr O O Ge O O Zr O O Zr O O Zr O O Ge O O Zr O O Zr O O Zr O O Ge O O Zr O Ba O O Ti Ba O O O O Ba Ti O O Ba Ba O O Ti Ba O O O O Ba Ti O O Ba Ba O O Ti Ba O O O O Ba Ti O O Ba Ba O O Ti Ba O O O O Ba Ti O O Ba Ba O O Ti Ba O O O O Ba Ti O O Ba Ba O O Ti Ba O O O O Ba Ti O O Ba Ba O O Ti Ba O O O O Ba Ti O O Ba Ba O O Ti Ba O O O O Ba Ti O O Ba", "substrate_atoms": 144, "positions_from_the_learned_potential_A": [[-1.04, 7.32, 6.97], [2.79, 8.81, 7.64], [-4.06, 4.84, 7.31], [1.18, 10.21, 8.31], [-0.04, 6.25, 8.34], [1.57, 7.55, 8.8], [-1.07, 8.64, 9.26], [0.1, 9.93, 9.66], [-3.53, 5.36, 10.22], [-0.98, 6.18, 10.23], [2.49, 7.44, 10.74], [1.12, 9.4, 10.99], [-4.05, 3.16, 11.77], [-4.99, 5.1, 11.9], [0.98, 7.02, 12.05], [-1.44, 6.56, 12.77], [-0.0, 8.54, 13.01], [1.52, 9.82, 13.49], [-3.57, 4.87, 13.58], [2.5, 6.18, 14.14], [1.44, 7.49, 14.7], [-0.99, 8.34, 14.8], [2.5, 9.62, 15.27], [-1.44, 5.8, 15.51], [-4.02, 5.34, 16.23], [-0.0, 7.26, 16.4], [0.99, 9.19, 16.57], [3.57, 8.73, 17.29], [-0.0, 10.7, 17.53], [-0.99, 6.19, 18.01], [1.44, 7.04, 18.1], [2.5, 8.35, 18.66], [1.47, 9.66, 19.25], [-3.44, 4.79, 19.39], [0.02, 6.01, 19.74], [-1.42, 7.9, 20.01], [1.09, 7.45, 20.77], [0.1, 9.42, 20.97], [-6.42, 5.55, 21.19], [-3.68, 5.06, 21.98], [2.35, 7.02, 22.32], [-0.87, 8.14, 22.4], [1.58, 9.24, 22.59], [-4.76, 4.56, 23.3], [-0.83, 5.57, 24.12], [1.44, 7.13, 24.21], [-0.56, 7.56, 24.32], [-3.86, 3.78, 24.62], [1.46, 1.52, 6.97], [-2.21, 8.81, 7.64], [5.96, 4.84, 7.31], [3.69, 4.41, 8.31], [-5.05, 6.25, 8.34], [-3.44, 7.55, 8.8], [1.43, 2.84, 9.26], [2.61, 4.14, 9.66], [6.49, 5.36, 10.22], [-5.99, 6.18, 10.23], [-2.52, 7.44, 10.74], [3.62, 3.61, 10.99], [-1.54, 8.96, 11.77], [5.02, 5.1, 11.9], [-4.03, 7.02, 12.05], [-6.44, 6.56, 12.77], [2.5, 2.74, 13.01], [4.02, 4.03, 13.49], [-1.07, 10.67, 13.58], [-2.5, 6.18, 14.14], [-3.57, 7.49, 14.7], [1.52, 2.54, 14.8], [-2.5, 9.62, 15.27], [-6.44, 5.8, 15.51], [5.99, 5.34, 16.23], [-5.01, 7.26, 16.4], [3.49, 3.39, 16.57], [-1.44, 8.73, 17.29], [2.5, 4.91, 17.53], [-5.99, 6.19, 18.01], [-3.57, 7.04, 18.1], [-2.5, 8.35, 18.66], [3.97, 3.86, 19.26], [-0.94, 10.52, 19.38], [-5.05, 6.02, 19.77], [1.11, 2.17, 19.99], [-4.02, 7.51, 20.78], [2.52, 3.67, 20.96], [3.47, 5.61, 21.13], [6.18, 4.99, 21.94], [-2.44, 6.94, 21.86], [1.54, 2.47, 22.49], [3.87, 3.51, 22.74], [5.18, 4.61, 23.34], [-5.34, 6.07, 24.08], [-2.86, 7.11, 23.87], [2.81, 2.27, 24.1], [-1.54, 9.54, 24.63], [3.97, 7.32, 6.97], [0.29, 3.01, 7.64], [0.95, 4.84, 7.31], [-1.32, 4.41, 8.31], [4.97, 6.25, 8.34], [-0.93, 1.76, 8.8], [-3.57, 2.84, 9.26], [-2.4, 4.14, 9.66], [1.48, 5.36, 10.22], [4.03, 6.18, 10.23], [-0.01, 1.65, 10.74], [-1.39, 3.61, 10.99], [0.96, 3.16, 11.77], [0.01, 5.1, 11.9], [-1.52, 1.23, 12.05], [3.57, 6.56, 12.77], [-2.5, 2.74, 13.01], [-0.99, 4.03, 13.49], [1.44, 4.87, 13.58], [-0.0, 0.39, 14.14], [-1.07, 1.69, 14.7], [4.02, 8.34, 14.8], [-0.0, 3.82, 15.27], [3.57, 5.8, 15.51], [0.99, 5.34, 16.23], [5.01, 7.26, 16.4], [-1.52, 3.39, 16.57], [1.07, 2.93, 17.29], [-2.5, 4.91, 17.53], [4.02, 6.19, 18.01], [-1.07, 1.24, 18.1], [-0.0, 2.55, 18.66], [-1.07, 3.85, 19.2], [1.53, 4.72, 19.38], [4.96, 6.0, 19.8], [3.72, 8.0, 19.89], [-1.46, 1.66, 20.78], [-2.47, 3.57, 20.91], [-1.32, 5.43, 21.14], [1.26, 5.04, 22.18], [-0.02, 1.2, 22.11], [4.03, 8.17, 22.44], [-1.05, 3.27, 22.8], [0.22, 4.34, 23.46], [4.14, 5.98, 23.84], [-0.79, 0.99, 23.94], [-2.44, 2.08, 24.17], [1.26, 3.71, 24.76], [0.49, 6.62, 46.79], [2.46, 5.14, 46.32], [2.63, 2.22, 46.24], [1.8, 3.66, 45.6], [-2.52, 3.59, 45.65], [-1.91, 6.2, 45.61], [0.0, 3.48, 45.91], [0.47, 6.7, 44.07], [2.48, 3.78, 43.88], [2.97, 6.52, 43.99], [-1.32, 6.48, 43.93], [-2.13, 2.2, 43.36], [-1.82, 5.16, 42.8], [0.23, 3.41, 42.6], [3.99, 3.54, 41.45], [1.87, 1.82, 41.38], [1.64, 4.78, 40.83], [2.34, 6.32, 40.23], [-0.9, 6.18, 40.2], [-1.15, 3.05, 40.12], [-3.4, 6.2, 40.09], [3.82, 3.43, 38.59], [1.57, 6.55, 38.57], [1.32, 3.42, 38.48], [-1.92, 3.27, 38.46], [-1.21, 4.81, 37.86], [-1.46, 1.97, 37.31], [-3.57, 6.05, 37.24], [0.18, 6.19, 36.05], [2.18, 4.5, 35.98], [-4.85, 7.48, 35.43], [1.84, 3.17, 34.82], [-2.41, 2.97, 34.78], [-2.18, 5.57, 34.7], [0.08, 2.89, 34.66], [0.33, 6.12, 33.19], [2.6, 3.43, 33.16], [2.83, 6.03, 33.08], [-1.43, 5.84, 33.04], [5.27, 7.32, 32.43], [-1.76, 4.51, 31.87], [0.23, 2.81, 31.81], [-3.75, 8.62, 30.57], [1.35, 1.46, 29.98], [0.93, 4.46, 29.83], [2.05, 5.83, 29.42], [-1.34, 5.71, 29.13], [-1.63, 2.24, 29.05], [-3.82, 5.84, 30.31], [3.52, 2.87, 26.0], [1.3, 6.68, 28.02], [1.05, 2.72, 27.6], [-2.41, 2.84, 27.53], [-1.24, 4.07, 26.97], [4.7, 7.47, 26.15], [-3.22, 5.74, 26.12], [0.49, 0.82, 46.79], [-5.06, 5.14, 46.32], [2.63, 8.02, 46.24], [1.8, 9.45, 45.6], [-2.52, 9.39, 45.65], [5.61, 6.2, 45.61], [0.0, 9.28, 45.91], [0.47, 0.9, 44.07], [2.48, 9.58, 43.88], [-4.54, 6.52, 43.99], [6.2, 6.48, 43.93], [-2.13, 8.0, 43.36], [5.69, 5.16, 42.8], [0.23, 9.21, 42.6], [-3.52, 3.54, 41.45], [1.87, 7.62, 41.38], [-5.87, 4.78, 40.83], [-5.18, 6.32, 40.23], [6.61, 6.18, 40.2], [-1.15, 8.85, 40.12], [4.12, 6.2, 40.09], [-3.7, 3.43, 38.59], [-5.94, 6.55, 38.57], [1.32, 9.21, 38.48], [-1.92, 9.07, 38.46], [-1.21, 10.61, 37.86], [-1.46, 7.77, 37.31], [3.94, 6.05, 37.24], [0.18, 0.4, 36.05], [-5.33, 4.5, 35.98], [2.66, 7.48, 35.43], [1.84, 8.96, 34.82], [-2.41, 8.77, 34.78], [5.33, 5.57, 34.7], [0.08, 8.69, 34.66], [0.33, 0.32, 33.19], [2.6, 9.22, 33.16], [-4.69, 6.03, 33.08], [6.09, 5.84, 33.04], [-2.24, 7.32, 32.43], [5.75, 4.51, 31.87], [0.23, 8.61, 31.81], [-3.63, 3.13, 30.7], [2.19, 6.98, 30.82], [1.13, 10.09, 29.79], [-5.37, 5.76, 29.35], [6.13, 5.58, 29.44], [-2.51, 8.0, 28.48], [3.58, 5.02, 28.87], [-3.81, 3.79, 28.09], [-5.49, 6.07, 27.57], [1.23, 9.21, 27.12], [-2.23, 8.82, 26.88], [-1.25, 10.21, 27.29], [-1.02, 7.54, 26.3], [2.79, 5.62, 26.06]], "relaxed_positions_A": [[-1.04, 7.32, 6.97], [2.79, 8.81, 7.64], [-4.06, 4.84, 7.31], [1.18, 10.21, 8.31], [-0.04, 6.25, 8.34], [1.57, 7.55, 8.8], [-1.07, 8.64, 9.26], [0.1, 9.93, 9.66], [-3.53, 5.36, 10.22], [-0.98, 6.18, 10.23], [2.49, 7.44, 10.74], [1.12, 9.4, 10.99], [-4.05, 3.16, 11.77], [-4.99, 5.1, 11.9], [0.98, 7.02, 12.05], [-1.44, 6.56, 12.77], [0.0, 8.54, 13.01], [1.52, 9.82, 13.49], [-3.57, 4.87, 13.58], [2.5, 6.18, 14.14], [1.44, 7.49, 14.7], [-0.99, 8.34, 14.8], [2.5, 9.62, 15.27], [-1.44, 5.8, 15.51], [-4.02, 5.34, 16.23], [0.0, 7.26, 16.4], [0.99, 9.19, 16.57], [3.57, 8.73, 17.29], [0.0, 10.7, 17.53], [-0.99, 6.19, 18.01], [1.44, 7.04, 18.1], [2.5, 8.35, 18.66], [1.46, 9.66, 19.24], [-3.45, 4.79, 19.37], [0.02, 6.01, 19.75], [-1.42, 7.9, 19.99], [1.08, 7.45, 20.77], [0.08, 9.42, 20.97], [-6.44, 5.55, 21.18], [-3.71, 5.06, 21.96], [2.34, 7.03, 22.32], [-0.88, 8.15, 22.39], [1.55, 9.26, 22.59], [-4.78, 4.58, 23.3], [-0.86, 5.61, 24.06], [1.42, 7.14, 24.19], [-0.58, 7.59, 24.32], [-3.87, 3.8, 24.6], [1.46, 1.52, 6.97], [-2.21, 8.81, 7.64], [5.96, 4.84, 7.31], [3.69, 4.41, 8.31], [-5.05, 6.25, 8.34], [-3.44, 7.55, 8.8], [1.43, 2.84, 9.26], [2.61, 4.14, 9.66], [6.49, 5.36, 10.22], [-5.99, 6.18, 10.23], [-2.52, 7.44, 10.74], [3.62, 3.61, 10.99], [-1.54, 8.96, 11.77], [5.02, 5.1, 11.9], [-4.03, 7.02, 12.05], [-6.44, 6.56, 12.77], [2.5, 2.74, 13.01], [4.02, 4.03, 13.49], [-1.07, 10.67, 13.58], [-2.5, 6.18, 14.14], [-3.57, 7.49, 14.7], [1.52, 2.54, 14.8], [-2.5, 9.62, 15.27], [-6.44, 5.8, 15.51], [5.99, 5.34, 16.23], [-5.01, 7.26, 16.4], [3.49, 3.39, 16.57], [-1.44, 8.73, 17.29], [2.5, 4.91, 17.53], [-5.99, 6.19, 18.01], [-3.57, 7.04, 18.1], [-2.5, 8.35, 18.66], [3.96, 3.86, 19.25], [-0.95, 10.52, 19.35], [-5.05, 6.02, 19.78], [1.12, 2.17, 19.98], [-4.02, 7.51, 20.78], [2.52, 3.68, 20.96], [3.45, 5.62, 21.11], [6.14, 5.0, 21.9], [-2.45, 6.93, 21.88], [1.53, 2.48, 22.48], [3.85, 3.53, 22.74], [5.17, 4.64, 23.33], [-5.38, 6.09, 24.05], [-2.88, 7.13, 23.86], [2.79, 2.29, 24.11], [-1.53, 9.57, 24.6], [3.97, 7.32, 6.97], [0.29, 3.01, 7.64], [0.95, 4.84, 7.31], [-1.32, 4.41, 8.31], [4.97, 6.25, 8.34], [-0.93, 1.76, 8.8], [-3.57, 2.84, 9.26], [-2.4, 4.14, 9.66], [1.48, 5.36, 10.22], [4.03, 6.18, 10.23], [-0.01, 1.65, 10.74], [-1.39, 3.61, 10.99], [0.96, 3.16, 11.77], [0.01, 5.1, 11.9], [-1.52, 1.23, 12.05], [3.57, 6.56, 12.77], [-2.5, 2.74, 13.01], [-0.99, 4.03, 13.49], [1.44, 4.87, 13.58], [0.0, 0.39, 14.14], [-1.07, 1.69, 14.7], [4.02, 8.34, 14.8], [0.0, 3.82, 15.27], [3.57, 5.8, 15.51], [0.99, 5.34, 16.23], [5.01, 7.26, 16.4], [-1.52, 3.39, 16.57], [1.07, 2.93, 17.29], [-2.5, 4.91, 17.53], [4.02, 6.19, 18.01], [-1.07, 1.24, 18.1], [0.0, 2.55, 18.66], [-1.08, 3.84, 19.19], [1.53, 4.72, 19.36], [4.96, 6.0, 19.82], [3.72, 8.0, 19.89], [-1.46, 1.67, 20.78], [-2.48, 3.57, 20.91], [-1.33, 5.43, 21.13], [1.23, 5.05, 22.15], [-0.02, 1.21, 22.13], [4.02, 8.19, 22.43], [-1.06, 3.26, 22.8], [0.2, 4.37, 23.45], [4.1, 6.0, 23.82], [-0.83, 0.96, 23.91], [-2.46, 2.09, 24.18], [1.24, 3.73, 24.74], [0.46, 6.6, 46.78], [2.43, 5.12, 46.31], [2.61, 2.2, 46.23], [1.77, 3.64, 45.59], [-2.54, 3.57, 45.64], [-1.93, 6.18, 45.6], [-0.02, 3.46, 45.91], [0.44, 6.68, 44.06], [2.45, 3.77, 43.87], [2.94, 6.5, 43.98], [-1.34, 6.46, 43.92], [-2.15, 2.19, 43.35], [-1.84, 5.14, 42.79], [0.2, 3.39, 42.59], [3.97, 3.52, 41.45], [1.85, 1.81, 41.37], [1.62, 4.76, 40.82], [2.31, 6.31, 40.22], [-0.93, 6.16, 40.2], [-1.18, 3.03, 40.11], [-3.42, 6.19, 40.08], [3.79, 3.41, 38.58], [1.54, 6.53, 38.56], [1.3, 3.4, 38.47], [-1.94, 3.26, 38.45], [-1.24, 4.8, 37.85], [-1.48, 1.96, 37.3], [-3.6, 6.03, 37.23], [0.16, 6.18, 36.04], [2.16, 4.48, 35.97], [-4.88, 7.46, 35.42], [1.82, 3.15, 34.81], [-2.44, 2.95, 34.77], [-2.2, 5.55, 34.69], [0.06, 2.87, 34.66], [0.31, 6.1, 33.18], [2.57, 3.41, 33.15], [2.8, 6.01, 33.07], [-1.45, 5.82, 33.03], [5.24, 7.31, 32.42], [-1.79, 4.49, 31.86], [0.21, 2.79, 31.8], [-3.77, 8.62, 30.6], [1.32, 1.44, 29.97], [0.92, 4.44, 29.81], [2.04, 5.83, 29.4], [-1.36, 5.69, 29.19], [-1.62, 2.26, 29.04], [-3.84, 5.83, 30.3], [3.5, 2.89, 26.0], [1.29, 6.68, 28.0], [1.02, 2.71, 27.62], [-2.42, 2.85, 27.53], [-1.26, 4.07, 26.95], [4.67, 7.48, 26.14], [-3.22, 5.75, 26.15], [0.46, 0.81, 46.78], [-5.08, 5.12, 46.31], [2.61, 8.0, 46.23], [1.77, 9.44, 45.59], [-2.54, 9.37, 45.64], [5.58, 6.18, 45.6], [-0.02, 9.26, 45.91], [0.44, 0.88, 44.06], [2.45, 9.56, 43.87], [-4.57, 6.5, 43.98], [6.17, 6.46, 43.92], [-2.15, 7.98, 43.35], [5.67, 5.14, 42.79], [0.2, 9.19, 42.59], [-3.54, 3.52, 41.45], [1.85, 7.6, 41.37], [-5.89, 4.76, 40.82], [-5.2, 6.31, 40.22], [6.59, 6.16, 40.2], [-1.18, 8.83, 40.11], [4.09, 6.19, 40.08], [-3.72, 3.41, 38.58], [-5.97, 6.53, 38.56], [1.3, 9.2, 38.47], [-1.94, 9.05, 38.45], [-1.24, 10.59, 37.85], [-1.48, 7.75, 37.3], [3.92, 6.03, 37.23], [0.16, 0.38, 36.04], [-5.36, 4.48, 35.97], [2.64, 7.46, 35.42], [1.82, 8.95, 34.81], [-2.44, 8.75, 34.77], [5.31, 5.55, 34.69], [0.06, 8.67, 34.66], [0.31, 0.31, 33.18], [2.57, 9.21, 33.15], [-4.71, 6.01, 33.07], [6.06, 5.82, 33.03], [-2.27, 7.31, 32.42], [5.73, 4.49, 31.86], [0.21, 8.59, 31.8], [-3.65, 3.12, 30.71], [2.17, 6.97, 30.81], [1.1, 10.08, 29.74], [-5.38, 5.75, 29.34], [6.13, 5.59, 29.46], [-2.51, 7.99, 28.49], [3.57, 5.04, 28.85], [-3.82, 3.8, 28.08], [-5.5, 6.07, 27.55], [1.21, 9.22, 27.11], [-2.25, 8.83, 26.92], [-1.26, 10.21, 27.3], [-1.04, 7.57, 26.29], [2.78, 5.63, 26.07]], "largest_force_eV_per_A": 0.056}, "notes_on_the_results": {"warnings": ["The joined cell has rearranged, moving an atom of O in Ba₂TiO₄ by 1.8 Å, and another search could end elsewhere."]}, "run_times": ["structure search with the learned potential PET-MAD and D3 (256 atoms): 2,114 s on 16 vCPUs (AMD EPYC).", "r²SCAN+rVV10 potentials and edges of a bulk crystal in our DFT code, 2 runs (12 to 28 atoms): 9 to 15 s each on 16 vCPUs (AMD EPYC, Intel Xeon).", "HSE06 band edges of a bulk crystal in our DFT code (12 atoms): 13 s on 16 vCPUs (AMD EPYC).", "HSE06 band edges of a bulk crystal in our DFT code (28 atoms): 9 s on 60 vCPUs (AMD EPYC).", "r²SCAN+rVV10 relaxation of a slab in our DFT code, 7 runs (112 to 256 atoms): 79 to 993 s each on 16 vCPUs (AMD EPYC, Intel Xeon).", "r²SCAN+rVV10 single point of a slab in our DFT code, 7 runs (112 to 256 atoms): 41 to 229 s each on 16 vCPUs (AMD EPYC, Intel Xeon)."]}